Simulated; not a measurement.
{"formula": "FrTl3Br8", "space_group": "P-3m1", "property": "effective masses", "method": {"name": "r²SCAN+rVV10 without spin–orbit coupling or phonons, as the bare bands' conductivity masses, averaged over each edge's carriers at 300 K", "program": "The DFT code and BoltzTraP2 26.3.1"}, "notes": ["A carrier's mass is the harmonic mean over directions.", "The distance to the next band is the least at one k-point, among the states within 0.1 eV of the edge.", "Spin–orbit coupling on its heavy atoms can change the masses markedly.", "The remaining notes are on the crystal's structure and ground state.", "Nearly all the compounds of Fr from which the hull is built are copies of like elements' compounds, so a missing competing phase is likelier than usual.", "The gap of a halide in r²SCAN+rVV10 is typically 25 to 35% too narrow, by our tests."], "caution": "Some of these results are doubtful; see the notes after them.", "structure": {"cell": {"a": 7.96, "c": 10.768}, "sites": [["Fr", "1a", 0, 0, 0], ["Tl", "1b", 0, 0, 0.5], ["Tl", "2d", "1/3", "2/3", 0.1901], ["Br", "2d", "1/3", "2/3", 0.9516], ["Br", "6i", 0.1583, 0.8417, 0.2793]], "relaxed_in": "r²SCAN+rVV10", "starting_structure": "a guess, made by putting other elements into another crystal's structure, with its cell estimated from like compounds, by learned potentials and a fit to DFT's volumes"}, "values": {"electron_mass_mₑ": 0.41, "electron_masses_by_direction_mₑ": {"in the ab plane": 0.29, "along c": 2.4}, "electron_density_of_states_mass_mₑ": 0.53, "effective_density_of_conduction_states_at_300_K_per_cm3": 9.6e+18, "conduction_bottom_at": "A", "distance_to_the_next_conduction_band_eV": 0.93, "hole_mass_mₑ": 8.8, "hole_masses_by_direction_mₑ": {"in the ab plane": 6.5, "along c": 29}, "hole_density_of_states_mass_mₑ": 10, "effective_density_of_valence_states_at_300_K_per_cm3": 8.2e+20, "valence_top_at": "K", "distance_to_the_next_valence_band_eV": 0.05}, "ground_state": {"method": "r²SCAN+rVV10", "program": "dft", "energy_above_hull_meV_per_atom": 94, "magnetic_order": "none"}, "notes_on_the_results": {"notes": ["With spin–orbit coupling the valence top is at A, so the holes' masses may differ from these."], "on_the_method": {"known_error": "We have no test on bands as narrow as its holes', whose masses depend strongly on the functional, and whose real carriers often hop as small polarons, while in our tests the electrons' masses of 12 semiconductors were 8% off HSE06's."}}, "run_times": {"this_property": ["r²SCAN+rVV10 single point with band energies, 5 runs (12 atoms, 18 k-points): from 19 s (bands at 19 k-points) to 72 s (bands at 320 k-points) on 16 vCPUs (Intel Xeon), summing to 3.4 min.", "r²SCAN+rVV10 single point with band energies (12 atoms, 18 k-points, bands at 9 k-points): 50 s on 4 vCPUs (Intel Xeon).", "BoltzTraP2, band interpolation and Boltzmann transport (12 atoms, 10 bands, 177 irreducible k-points): 12 s on 4 vCPUs (AMD EPYC).", "Together these used 59 vCPU-minutes."]}}